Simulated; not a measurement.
{"series": "Selective deposition: each precursor on a layer of HCOOH [formic acid] on bare Cu(111)", "what_changes": "the precursor", "about": "These values are gathered from the members' own records, and the series may have further members that aren't given here. A pair of members is compared in the methods that have both. The methods disagree on it if two put it in opposite orders, each by more than any stated margin, and it's otherwise too close to tell if one is within that margin. Signs are counted likewise. A percentage is null where the mean size is within the margin. Agreement between methods doesn't show that they're right.", "quantities": [{"quantity": "the whole precursor's adsorption energy on the full layer, in eV", "methods_and_checks": ["Plane-wave PAW DFT on slabs in the DFT code. Learned potentials proposed the structures, r²SCAN+rVV10 converged them, and any other method is a single point on those. Energies have no zero-point terms. Each member has the fastest of its searched reactions, by transition-state theory at 250 °C and 10 Pa, so the sort can change along the series. A product can fall back until its by-product leaves, or until a further step uses it up, which is assumed to take a second. An H atom that splits off an arriving molecule on a metal is assumed not to return. The layer is one packing in a small periodic cell, on an ideal slab, and a missing molecule repeats in every cell. A real layer has a range of gaps, and boundaries and dirt, and can spread aside to make room. A co-reactant can also change it, as by hydrolysing a silane's remaining ligands. So these numbers don't say whether a real film grows. No barrier in a layer has been checked against a measurement. Forty cases on layers were searched again, from another seed and with twice the effort. In r²SCAN+rVV10, 76 bound states moved by 0.06 eV on average (5% of the binding), and three were lower by 0.2 to 0.9 eV. 126 reactions' tops moved by 0.15 eV (13% of their mean distance from the gas's level): 12 were lower by 0.2 to 1.3 eV, and 14 higher by 0.2 to 1.0. So the fastest rate at 250 °C moved over a hundredfold on 17 of 75 faces. Both searches share their potentials and their rules for sites, and can miss the same path. These are calculated steps on ideal slabs, and no forecast of whether or where a film grows, even where the methods agree. A rule that we built on such steps called 22 of 50 published cases of selective deposition rightly (44%), where always saying “no selectivity” gets 25."], "members": [{"member": "Hf(NMe₂)₄ [tetrakis(dimethylamido)hafnium]", "r²SCAN+rVV10": -0.9, "rev-vdW-DF2": -0.82, "optB88-vdW": -1.15}, {"member": "HfCl₄ [hafnium tetrachloride]", "r²SCAN+rVV10": -1.77, "rev-vdW-DF2": -1.46, "optB88-vdW": -1.7}, {"member": "HfCp(NMe₂)₃ [(cyclopentadienyl)tris(dimethylamido)hafnium]", "r²SCAN+rVV10": -0.95, "rev-vdW-DF2": -0.84, "optB88-vdW": -1.15}, {"member": "Ru(EtCp)₂ [bis(ethylcyclopentadienyl)ruthenium]", "r²SCAN+rVV10": -0.99, "rev-vdW-DF2": -0.84, "optB88-vdW": -1.15}, {"member": "Ru(tmm)(CO)₃ [tricarbonyl(trimethylenemethane)ruthenium]", "r²SCAN+rVV10": -0.55, "rev-vdW-DF2": -0.44, "optB88-vdW": -0.62}, {"member": "RuO₄ [ruthenium tetroxide]", "r²SCAN+rVV10": -1.59, "rev-vdW-DF2": -0.9, "optB88-vdW": -1.1}], "agreement": {"margin": 0.1, "all methods": {"on_each_member's_sign": {"agree": 6, "disagree": 0}, "on_each_pair's_order": {"agree": 9, "disagree": 0, "too_close_to_tell": 6}}, "rev-vdW-DF2 against r²SCAN+rVV10": {"on_each_member's_sign": {"agree": 6, "disagree": 0}, "on_each_pair's_order": {"agree": 9, "disagree": 0, "too_close_to_tell": 6}, "mean_difference": 0.242, "mean_absolute_difference_as_percent_of_the_mean_size": 21.5, "mean_absolute_difference_in_changes_between_members_as_percent_of_their_mean_size": 44.9}, "optB88-vdW against r²SCAN+rVV10": {"on_each_member's_sign": {"agree": 6, "disagree": 0}, "on_each_pair's_order": {"agree": 9, "disagree": 0, "too_close_to_tell": 6}, "mean_difference": -0.02, "mean_absolute_difference_as_percent_of_the_mean_size": 18.4, "mean_absolute_difference_in_changes_between_members_as_percent_of_their_mean_size": 56.0}}}, {"quantity": "the energy of the fastest reaction's top on the full layer, from the reactants, in eV", "methods_and_checks": ["Plane-wave PAW DFT on slabs in the DFT code. Learned potentials proposed the structures, r²SCAN+rVV10 converged them, and any other method is a single point on those. Energies have no zero-point terms. Each member has the fastest of its searched reactions, by transition-state theory at 250 °C and 10 Pa, so the sort can change along the series. A product can fall back until its by-product leaves, or until a further step uses it up, which is assumed to take a second. An H atom that splits off an arriving molecule on a metal is assumed not to return. The layer is one packing in a small periodic cell, on an ideal slab, and a missing molecule repeats in every cell. A real layer has a range of gaps, and boundaries and dirt, and can spread aside to make room. A co-reactant can also change it, as by hydrolysing a silane's remaining ligands. So these numbers don't say whether a real film grows. No barrier in a layer has been checked against a measurement. Forty cases on layers were searched again, from another seed and with twice the effort. In r²SCAN+rVV10, 76 bound states moved by 0.06 eV on average (5% of the binding), and three were lower by 0.2 to 0.9 eV. 126 reactions' tops moved by 0.15 eV (13% of their mean distance from the gas's level): 12 were lower by 0.2 to 1.3 eV, and 14 higher by 0.2 to 1.0. So the fastest rate at 250 °C moved over a hundredfold on 17 of 75 faces. Both searches share their potentials and their rules for sites, and can miss the same path. These are calculated steps on ideal slabs, and no forecast of whether or where a film grows, even where the methods agree. A rule that we built on such steps called 22 of 50 published cases of selective deposition rightly (44%), where always saying “no selectivity” gets 25."], "members": [{"member": "Hf(NMe₂)₄ [tetrakis(dimethylamido)hafnium]", "note": "Hf(NMe₂)₄ → C₈H₂₃HfN₄* + H*, by C–H scission. Somewhere on its path inhibitors have moved across the face, with no barrier calculated for that.", "r²SCAN+rVV10": -0.47, "rev-vdW-DF2": -0.25, "optB88-vdW": -0.59}, {"member": "HfCl₄ [hafnium tetrachloride]", "note": "[CHO₂]* + HfCl₄ → Cl* + [CHO₂]HfCl₃*, where the inhibitor's group is in square brackets.", "r²SCAN+rVV10": -1.71, "rev-vdW-DF2": -1.43, "optB88-vdW": -1.65}, {"member": "HfCp(NMe₂)₃ [(cyclopentadienyl)tris(dimethylamido)hafnium]", "note": "HfCp(NMe₂)₃ → C₁₁H₂₂HfN₃* + H*, by C–H scission. Somewhere on its path inhibitors have moved across the face, with no barrier calculated for that.", "r²SCAN+rVV10": -0.26, "rev-vdW-DF2": -0.12, "optB88-vdW": -0.44}, {"member": "Ru(EtCp)₂ [bis(ethylcyclopentadienyl)ruthenium]", "note": "Ru(EtCp)₂ → C₁₄H₁₇Ru* + H*, by C–H scission. Somewhere on its path inhibitors have moved across the face, with no barrier calculated for that.", "r²SCAN+rVV10": 1.68, "rev-vdW-DF2": 1.86, "optB88-vdW": 1.69}, {"member": "Ru(tmm)(CO)₃ [tricarbonyl(trimethylenemethane)ruthenium]", "note": "[CHO₂]* + Ru(tmm)(CO)₃ → [CHO₂]Ru(tmm)(CO)₂* + CO, where the inhibitor's group is in square brackets.", "r²SCAN+rVV10": 1.3, "rev-vdW-DF2": 1.32, "optB88-vdW": 1.06}, {"member": "RuO₄ [ruthenium tetroxide]", "note": "[CO₂]H* + RuO₄ → [CO₂]ORuO₂(OH)*, where the inhibitor's group is in square brackets.", "r²SCAN+rVV10": -0.35, "rev-vdW-DF2": 0.09, "optB88-vdW": -0.06}], "agreement": {"margin": 0.1, "all methods": {"on_each_member's_sign": {"agree": 5, "disagree": 0, "too_close_to_tell": 1}, "on_each_pair's_order": {"agree": 14, "disagree": 0, "too_close_to_tell": 1}}, "rev-vdW-DF2 against r²SCAN+rVV10": {"on_each_member's_sign": {"agree": 5, "disagree": 0, "too_close_to_tell": 1}, "on_each_pair's_order": {"agree": 14, "disagree": 0, "too_close_to_tell": 1}, "mean_difference": 0.213, "mean_absolute_difference_as_percent_of_the_mean_size": 22.2, "mean_absolute_difference_in_changes_between_members_as_percent_of_their_mean_size": 11.5}, "optB88-vdW against r²SCAN+rVV10": {"on_each_member's_sign": {"agree": 5, "disagree": 0, "too_close_to_tell": 1}, "on_each_pair's_order": {"agree": 14, "disagree": 0, "too_close_to_tell": 1}, "mean_difference": -0.03, "mean_absolute_difference_as_percent_of_the_mean_size": 15.6, "mean_absolute_difference_in_changes_between_members_as_percent_of_their_mean_size": 15.7}}}, {"quantity": "the whole precursor's adsorption energy on the layer with one molecule missing, in eV", "methods_and_checks": ["Plane-wave PAW DFT on slabs in the DFT code. Learned potentials proposed the structures, r²SCAN+rVV10 converged them, and any other method is a single point on those. Energies have no zero-point terms. Each member has the fastest of its searched reactions, by transition-state theory at 250 °C and 10 Pa, so the sort can change along the series. A product can fall back until its by-product leaves, or until a further step uses it up, which is assumed to take a second. An H atom that splits off an arriving molecule on a metal is assumed not to return. The layer is one packing in a small periodic cell, on an ideal slab, and a missing molecule repeats in every cell. A real layer has a range of gaps, and boundaries and dirt, and can spread aside to make room. A co-reactant can also change it, as by hydrolysing a silane's remaining ligands. So these numbers don't say whether a real film grows. No barrier in a layer has been checked against a measurement. Forty cases on layers were searched again, from another seed and with twice the effort. In r²SCAN+rVV10, 76 bound states moved by 0.06 eV on average (5% of the binding), and three were lower by 0.2 to 0.9 eV. 126 reactions' tops moved by 0.15 eV (13% of their mean distance from the gas's level): 12 were lower by 0.2 to 1.3 eV, and 14 higher by 0.2 to 1.0. So the fastest rate at 250 °C moved over a hundredfold on 17 of 75 faces. Both searches share their potentials and their rules for sites, and can miss the same path. These are calculated steps on ideal slabs, and no forecast of whether or where a film grows, even where the methods agree. A rule that we built on such steps called 22 of 50 published cases of selective deposition rightly (44%), where always saying “no selectivity” gets 25."], "members": [{"member": "Hf(NMe₂)₄ [tetrakis(dimethylamido)hafnium]", "r²SCAN+rVV10": -1.44, "rev-vdW-DF2": -1.36, "optB88-vdW": -1.78}, {"member": "HfCl₄ [hafnium tetrachloride]", "r²SCAN+rVV10": -2.21, "rev-vdW-DF2": -1.85, "optB88-vdW": -2.09}, {"member": "HfCp(NMe₂)₃ [(cyclopentadienyl)tris(dimethylamido)hafnium]", "r²SCAN+rVV10": -0.97, "rev-vdW-DF2": -0.8, "optB88-vdW": -1.16}, {"member": "Ru(EtCp)₂ [bis(ethylcyclopentadienyl)ruthenium]", "r²SCAN+rVV10": -0.97, "rev-vdW-DF2": -0.84, "optB88-vdW": -1.15}, {"member": "Ru(tmm)(CO)₃ [tricarbonyl(trimethylenemethane)ruthenium]", "rev-vdW-DF2": -0.64, "optB88-vdW": -0.89}, {"member": "RuO₄ [ruthenium tetroxide]", "r²SCAN+rVV10": -2.51, "rev-vdW-DF2": -1.74, "optB88-vdW": -1.91}]}, {"quantity": "the energy of the fastest reaction's top on the layer with one molecule missing, from the reactants, in eV", "methods_and_checks": ["Plane-wave PAW DFT on slabs in the DFT code. Learned potentials proposed the structures, r²SCAN+rVV10 converged them, and any other method is a single point on those. Energies have no zero-point terms. Each member has the fastest of its searched reactions, by transition-state theory at 250 °C and 10 Pa, so the sort can change along the series. A product can fall back until its by-product leaves, or until a further step uses it up, which is assumed to take a second. An H atom that splits off an arriving molecule on a metal is assumed not to return. The layer is one packing in a small periodic cell, on an ideal slab, and a missing molecule repeats in every cell. A real layer has a range of gaps, and boundaries and dirt, and can spread aside to make room. A co-reactant can also change it, as by hydrolysing a silane's remaining ligands. So these numbers don't say whether a real film grows. No barrier in a layer has been checked against a measurement. Forty cases on layers were searched again, from another seed and with twice the effort. In r²SCAN+rVV10, 76 bound states moved by 0.06 eV on average (5% of the binding), and three were lower by 0.2 to 0.9 eV. 126 reactions' tops moved by 0.15 eV (13% of their mean distance from the gas's level): 12 were lower by 0.2 to 1.3 eV, and 14 higher by 0.2 to 1.0. So the fastest rate at 250 °C moved over a hundredfold on 17 of 75 faces. Both searches share their potentials and their rules for sites, and can miss the same path. These are calculated steps on ideal slabs, and no forecast of whether or where a film grows, even where the methods agree. A rule that we built on such steps called 22 of 50 published cases of selective deposition rightly (44%), where always saying “no selectivity” gets 25."], "members": [{"member": "Hf(NMe₂)₄ [tetrakis(dimethylamido)hafnium]", "note": "Hf(NMe₂)₄ → C₈H₂₃HfN₄* + H*, by C–H scission. Somewhere on its path inhibitors have moved across the face, with no barrier calculated for that.", "r²SCAN+rVV10": -1.23, "rev-vdW-DF2": -1.02, "optB88-vdW": -1.38}, {"member": "HfCl₄ [hafnium tetrachloride]", "note": "No further reaction was searched, since in the learned potential the precursor reacts freely with the face itself. The products of scission of its Hf–Cl bond didn't keep their bonds as DFT relaxed them."}, {"member": "HfCp(NMe₂)₃ [(cyclopentadienyl)tris(dimethylamido)hafnium]", "note": "HfCp(NMe₂)₃ → C₁₁H₂₂HfN₃* + H*, by C–H scission.", "r²SCAN+rVV10": -0.59, "rev-vdW-DF2": -0.47, "optB88-vdW": -0.8}, {"member": "Ru(EtCp)₂ [bis(ethylcyclopentadienyl)ruthenium]", "note": "Ru(EtCp)₂ → C₁₄H₁₇Ru* + H*, by C–H scission.", "r²SCAN+rVV10": 0.8, "rev-vdW-DF2": 1.09, "optB88-vdW": 0.88}, {"member": "Ru(tmm)(CO)₃ [tricarbonyl(trimethylenemethane)ruthenium]", "note": "[CHO₂]* + Ru(tmm)(CO)₃ → [CHO₂]Ru(tmm)(CO)₂* + CO, where the inhibitor's group is in square brackets.", "rev-vdW-DF2": 1.04, "optB88-vdW": 0.73}, {"member": "RuO₄ [ruthenium tetroxide]", "note": "RuO₄ → RuO₃* + O*. Its top is a constrained structure, and no saddle. Somewhere on its path inhibitors have moved across the face, with no barrier calculated for that.", "r²SCAN+rVV10": -1.71, "optB88-vdW": -0.92}]}]}